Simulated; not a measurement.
{"series": "Single impacts of Ar at 75 eV on monoclinic HfO₂(-111), along the normal, aimed at point 1 of an evenly scattered sequence", "what_changes": "the surface's ending or coverage, and with it the atoms at the aim", "about": "These values are gathered from the members' own records, and the series may have further members that aren't given here. A pair of members is compared in the methods that have both. The methods disagree on it if two put it in opposite orders, each by more than any stated margin, and it's otherwise too close to tell if one is within that margin. Signs are counted likewise. A percentage is null where the mean size is within the margin. Agreement between methods doesn't show that they're right.", "quantities": [{"quantity": "the projectile's greatest depth beneath the top layer of Hf atoms, in Å", "methods_and_checks": ["Each value is from one trajectory of a neutral atom into a slab at rest, by Born–Oppenheimer dynamics in VASP in the functional that is named. It hasn't been checked against measurements. That layer's height is the one above which the slab at rest has about one such atom per 30 Å²."], "members": [{"member": "bare monoclinic HfO₂(-111)", "note": "Its highest Hf, which is bonded to 6 O, lies 0.3 Å above that layer, and its highest atom of any kind 1.2 Å. Its own record lists a doubt.", "r²SCAN": 2.29}, {"member": "fluorinated monoclinic HfO₂(-111), with 18.3 F per nm²", "note": "Its highest Hf, which is bonded to 3 O and 5 F, lies 0.3 Å above that layer, and its highest atom of any kind 2.1 Å. Its own record lists a doubt.", "r²SCAN": 1.88}]}, {"quantity": "the greatest kinetic energy of any of the slab's atoms, in eV", "methods_and_checks": ["Each value is from one trajectory of a neutral atom into a slab at rest, by Born–Oppenheimer dynamics in VASP in the functional that is named. It hasn't been checked against measurements."], "members": [{"member": "bare monoclinic HfO₂(-111)", "note": "Its own record lists a doubt.", "r²SCAN": 18.34}, {"member": "fluorinated monoclinic HfO₂(-111), with 18.3 F per nm²", "note": "Its own record lists a doubt.", "r²SCAN": 17.85}]}, {"quantity": "the potential energy at the step with the greatest force on the projectile, in eV", "methods_and_checks": ["Single points in VASP on structures from one r²SCAN trajectory for each member, counted from the slab at rest and the projectile far away. All the methods share those structures, and what an impact leaves is partly chance, so their agreement doesn't make a jump between members a trend. No such energy has been checked against a measurement."], "members": [{"member": "bare monoclinic HfO₂(-111)", "note": "Its own record lists a doubt.", "r²SCAN": 37.04, "r²SCAN+rVV10": 36.71, "PBEsol": 35.0, "RPBE": 37.65}, {"member": "fluorinated monoclinic HfO₂(-111), with 18.3 F per nm²", "note": "Its own record lists a doubt.", "r²SCAN": 25.4, "r²SCAN+rVV10": 25.14, "PBEsol": 24.07, "RPBE": 26.55}], "agreement": {"margin": 0.2, "all methods": {"on_each_member's_sign": {"agree": 2, "disagree": 0}, "on_each_pair's_order": {"agree": 1, "disagree": 0}}, "r²SCAN+rVV10 against r²SCAN": {"on_each_member's_sign": {"agree": 2, "disagree": 0}, "on_each_pair's_order": {"agree": 1, "disagree": 0}, "mean_difference": -0.295, "mean_absolute_difference_as_percent_of_the_mean_size": 0.9, "mean_absolute_difference_in_changes_between_members_as_percent_of_their_mean_size": 0.6}, "PBEsol against r²SCAN": {"on_each_member's_sign": {"agree": 2, "disagree": 0}, "on_each_pair's_order": {"agree": 1, "disagree": 0}, "mean_difference": -1.68, "mean_absolute_difference_as_percent_of_the_mean_size": 5.4, "mean_absolute_difference_in_changes_between_members_as_percent_of_their_mean_size": 6.1}, "RPBE against r²SCAN": {"on_each_member's_sign": {"agree": 2, "disagree": 0}, "on_each_pair's_order": {"agree": 1, "disagree": 0}, "mean_difference": 0.88, "mean_absolute_difference_as_percent_of_the_mean_size": 2.8, "mean_absolute_difference_in_changes_between_members_as_percent_of_their_mean_size": 4.6}}}, {"quantity": "the lasting energy of the relaxed slab and of all that left it, in eV", "methods_and_checks": ["Single points in VASP on structures from one r²SCAN trajectory for each member, counted from the slab at rest and the projectile far away. All the methods share those structures, and what an impact leaves is partly chance, so their agreement doesn't make a jump between members a trend. No such energy has been checked against a measurement. The periodic cells are small, which can change what leaves and the damage. Such cells were tested against much larger ones with Ar, on a learned potential. Where either cell lost an atom off its top, both lost as many in about 70%. The counts of broken bonds differed by 28% of their mean. Bonds are judged by distance."], "members": [{"member": "bare monoclinic HfO₂(-111)", "note": "Its own record lists a doubt.", "r²SCAN": 14.79, "r²SCAN+rVV10": 14.93, "PBEsol": 14.77, "RPBE": 13.31}, {"member": "fluorinated monoclinic HfO₂(-111), with 18.3 F per nm²", "note": "Its own record lists a doubt.", "r²SCAN": 3.09, "r²SCAN+rVV10": 3.75, "PBEsol": 2.58, "RPBE": 0.35}], "agreement": {"margin": 0.3, "all methods": {"on_each_member's_sign": {"agree": 2, "disagree": 0}, "on_each_pair's_order": {"agree": 1, "disagree": 0}}, "r²SCAN+rVV10 against r²SCAN": {"on_each_member's_sign": {"agree": 2, "disagree": 0}, "on_each_pair's_order": {"agree": 1, "disagree": 0}, "mean_difference": 0.4, "mean_absolute_difference_as_percent_of_the_mean_size": 4.5, "mean_absolute_difference_in_changes_between_members_as_percent_of_their_mean_size": 4.4}, "PBEsol against r²SCAN": {"on_each_member's_sign": {"agree": 2, "disagree": 0}, "on_each_pair's_order": {"agree": 1, "disagree": 0}, "mean_difference": -0.265, "mean_absolute_difference_as_percent_of_the_mean_size": 3.0, "mean_absolute_difference_in_changes_between_members_as_percent_of_their_mean_size": 4.2}, "RPBE against r²SCAN": {"on_each_member's_sign": {"agree": 2, "disagree": 0}, "on_each_pair's_order": {"agree": 1, "disagree": 0}, "mean_difference": -2.11, "mean_absolute_difference_as_percent_of_the_mean_size": 23.6, "mean_absolute_difference_in_changes_between_members_as_percent_of_their_mean_size": 10.8}}}]}